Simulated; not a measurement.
{"material": "Ti5Si3", "structure_type": "Mn5Si3 type", "space_group": "P6_3/mcm (193)", "method": "Plane-wave PAW DFT, on a perfect, fully ordered crystal. r²SCAN, PBEsol and RPBE each relaxed it at 0 K within its space group, and searched its primitive cell for a lower electronic or magnetic state. Each keeps its own lattice. The main method is r²SCAN, whose lattice and moments any further method takes, with no such search. Spin–orbit coupling is left out unless it's named. The values are thermal means at 295 K over the interpolated bands' Fermi surface, of both spins. ρλ is the resistivity times the mean free path if every state has the same path, and at equal specularity and reflection a lower one usually means that walls and grain boundaries cost less. Its mean is that of the mean conductivity. The ballistic conductance is per area of the named plane. Sheets are counted in the double-zone scheme where the space group sticks bands together. A separate HSE06 run did search for a lower state, and the doubts give its result. These values have no lab check of their own.", "conventional_cell_by_method": {"r²SCAN": {"a_A": 7.4441, "c_A": 5.1117}, "PBEsol": {"a_A": 7.4025, "c_A": 5.0698}, "RPBE": {"a_A": 7.5177, "c_A": 5.1745}}, "primitive_cell_in_r²SCAN": {"vectors_A": [[7.4441, 0.0, 0.0], [-3.7221, 6.4468, 0.0], [0.0, 0.0, 5.1117]], "fractional_sites": [["Ti", 0.3333, 0.6667, 0.5], ["Ti", 0.6667, 0.3333, 0.0], ["Ti", 0.6667, 0.3333, 0.5], ["Ti", 0.3333, 0.6667, 0.0], ["Ti", 0.2505, 0.0, 0.75], ["Ti", 0.2505, 0.2505, 0.25], ["Ti", 0.0, 0.7495, 0.25], ["Ti", 0.0, 0.2505, 0.75], ["Ti", 0.7495, 0.7495, 0.75], ["Ti", 0.7495, 0.0, 0.25], ["Si", 0.6081, 0.0, 0.75], ["Si", 0.6081, 0.6081, 0.25], ["Si", 0.0, 0.3919, 0.25], ["Si", 0.0, 0.6081, 0.75], ["Si", 0.3919, 0.3919, 0.75], ["Si", 0.3919, 0.0, 0.25]]}, "doubts": ["Some of these results are doubtful; see the notes after them."], "by_method": {"r²SCAN": {"rho_lambda_1e-16_ohm_m2": {"along a": 27.0, "along c": 16.3, "mean": 22.1}, "ballistic_conductance_1e15_S_m2": {"(0001)": 0.397, "(10-10)": 0.281, "(11-20)": 0.279, "(10-11)": 0.375, "mean over all planes": 0.339}, "area_of_both_spins_per_A2": 13.8, "mean_speed_1e5_m_s": 2.94, "states_per_eV_and_atom": 0.467}, "PBEsol": {"rho_lambda_1e-16_ohm_m2": {"along a": 26.1, "along c": 16.0, "mean": 21.5}, "ballistic_conductance_1e15_S_m2": {"(0001)": 0.407, "(10-10)": 0.293, "(11-20)": 0.291, "(10-11)": 0.384, "mean over all planes": 0.349}, "area_of_both_spins_per_A2": 14.2, "mean_speed_1e5_m_s": 2.78, "states_per_eV_and_atom": 0.501}, "RPBE": {"rho_lambda_1e-16_ohm_m2": {"along a": 27.1, "along c": 16.6, "mean": 22.4}, "ballistic_conductance_1e15_S_m2": {"(0001)": 0.388, "(10-10)": 0.28, "(11-20)": 0.277, "(10-11)": 0.369, "mean over all planes": 0.335}, "area_of_both_spins_per_A2": 13.6, "mean_speed_1e5_m_s": 2.64, "states_per_eV_and_atom": 0.536}, "r²SCAN with spin–orbit coupling": {"rho_lambda_1e-16_ohm_m2": {"along a": 26.9, "along c": 16.3, "mean": 22.1}, "ballistic_conductance_1e15_S_m2": {"(0001)": 0.397, "(10-10)": 0.281, "(11-20)": 0.28, "(10-11)": 0.375, "mean over all planes": 0.34}, "area_of_both_spins_per_A2": 13.8, "mean_speed_1e5_m_s": 2.94, "states_per_eV_and_atom": 0.468}, "LAK": {"rho_lambda_1e-16_ohm_m2": {"along a": 27.2, "along c": 16.0, "mean": 22.1}, "ballistic_conductance_1e15_S_m2": {"(0001)": 0.401, "(10-10)": 0.279, "(11-20)": 0.276, "(10-11)": 0.377, "mean over all planes": 0.34}, "area_of_both_spins_per_A2": 13.8, "mean_speed_1e5_m_s": 2.98, "states_per_eV_and_atom": 0.462}, "TASK": {"rho_lambda_1e-16_ohm_m2": {"along a": 27.5, "along c": 16.0, "mean": 22.2}, "ballistic_conductance_1e15_S_m2": {"(0001)": 0.402, "(10-10)": 0.276, "(11-20)": 0.274, "(10-11)": 0.375, "mean over all planes": 0.338}, "area_of_both_spins_per_A2": 13.8, "mean_speed_1e5_m_s": 3.18, "states_per_eV_and_atom": 0.428}, "HSE06": {"rho_lambda_1e-16_ohm_m2": {"along a": 28.8, "along c": 17.6, "mean": 23.7}, "ballistic_conductance_1e15_S_m2": {"(0001)": 0.368, "(10-10)": 0.261, "(11-20)": 0.26, "(10-11)": 0.348, "mean over all planes": 0.316}, "area_of_both_spins_per_A2": 12.9, "mean_speed_1e5_m_s": 3.9, "states_per_eV_and_atom": 0.323}}, "mean_rho_lambda": {"range_across_methods_as_percent_of_their_mean": 10.0, "over_copper's_in_the_same_functional": {"r²SCAN": 3.36, "PBEsol": 3.3, "RPBE": 3.24, "r²SCAN with spin–orbit coupling": 3.35, "LAK": 3.35, "TASK": 3.38, "HSE06": 3.61}}, "sheets_in_r²SCAN_at_0_K_with_at_least_1_percent_of_the_area": [{"copies": 1, "form": "open", "percent_of_the_area": 33.0, "mean_speed_1e5_m_s": 3.02}, {"copies": 2, "form": "closed, around holes", "percent_of_the_area": 55.0, "mean_speed_1e5_m_s": 3.08}, {"copies": 2, "form": "closed, around electrons", "percent_of_the_area": 12.0, "mean_speed_1e5_m_s": 2.27}], "percent_of_the_projected_states_within_0.1_eV_of_the_Fermi_level_in_r²SCAN": {"Ti s": 1, "Ti p": 3, "Ti d": 90, "Si p": 4, "Si d": 1}, "notes_on_the_results": {"doubts": ["In HSE06 the program warned of a possible lower state, with a gap or unpaired spins, though true metals can get that warning too. A search of the primitive cell found one 0.73 meV an atom lower, with moments of up to 0.56 µB. All other HSE06 values here are of the higher state. In HSE06 the lower one's mean ρλ is 31e-16 Ω m², or 1.31 times the higher one's. Hybrids tend to overstate metals' magnetism, and no finer mesh was tried, so the real crystal may have no such state."]}, "run_times": ["r²SCAN relaxation of the crystal, with a search for lower electronic states, in the DFT code (16 atoms): 164 s on 16 vCPUs (AMD EPYC).", "PBEsol relaxation of the crystal, with a search for lower electronic states, in the DFT code (16 atoms): 65 s on 32 vCPUs (AMD EPYC).", "RPBE relaxation of the crystal, with a search for lower electronic states, in the DFT code (16 atoms): 90 s on 32 vCPUs (AMD EPYC).", "r²SCAN Fermi surface, in the DFT code (16 atoms): 49 s on 16 vCPUs (Intel Xeon).", "PBEsol Fermi surface, in the DFT code (16 atoms): 24 s on 16 vCPUs (AMD EPYC).", "RPBE Fermi surface, in the DFT code (16 atoms): 31 s on 16 vCPUs (Intel Xeon).", "r²SCAN with spin–orbit coupling Fermi surface, in the DFT code (16 atoms): 79 s on 16 vCPUs (AMD EPYC).", "LAK Fermi surface, in the DFT code (16 atoms): 32 s on 16 vCPUs (AMD EPYC).", "TASK Fermi surface, in the DFT code (16 atoms): 18 s on 16 vCPUs (AMD EPYC).", "HSE06 Fermi surface, in the DFT code (16 atoms): 82 s on 16 vCPUs (AMD EPYC).", "HSE06 Fermi surface after a search for lower electronic states, in the DFT code (16 atoms): 1,864 s on 16 vCPUs (AMD EPYC)."]}